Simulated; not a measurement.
{"material": "amorphous Ge₂₁S₇₉", "family": "chalcogenide glasses", "design": {"Ge": 21, "As": 0, "Sb": 0, "Si": 0, "Ga": 0, "chalcogens": {"S": 100}}, "nominal_atomic_percent": {"Ge": 21, "S": 79.0}, "method": "One small cell of this glass, which a learned potential quenched from the melt. r²SCAN-D3 in the DFT code relaxed the atoms without spin, in a cell whose volume the potential had set, and HSE06 was run on the result. A gap lies between a cell's highest filled and lowest empty levels at Γ. The gap without tail states leaves about four orbitals per hundred atoms out of each band. The formation energy is from the elements' crystals, with no correction. The quench is many orders of magnitude faster than any real melt's, and the glass has no hydrogen or pores, so a deposited film may be denser or lighter. This composition may crystallise or unmix when it is really melted. In tests r²SCAN-D3 lowered the potential's resting cells by 20 to 75 meV/atom, so the potential's structures are approximate.", "check_against_measurements": "None of these values has been checked against measurements.", "atoms_in_the_cell": {"Ge": 17, "S": 64}, "shows_crystalline_order": false, "formation_energy_ev_per_atom": -0.141, "r2scan_gap_ev": 2.118, "r2scan_gap_without_tail_states_ev": 2.545, "hse06_gap_ev": 2.881, "hse06_gap_without_tail_states_ev": 3.313, "relaxation": {"converged": true, "steps": 25, "energy_change_ev": -2.322, "largest_force_left_ev_per_angstrom": 0.054}, "structure_from_the_learned_potential": {"cubic_cell_side_angstrom": 13.4, "positions_angstrom": {"Ge": [[11.472, 4.79, 3.255], [10.046, 3.866, 6.176], [0.792, 6.115, 1.197], [2.325, 8.548, 5.889], [2.652, 4.382, 13.378], [4.555, 9.124, 3.059], [1.456, 13.219, 11.832], [1.957, 2.666, 8.584], [3.654, 7.729, 13.332], [7.621, 1.759, 9.12], [11.97, 11.034, 5.013], [9.327, 9.938, 12.255], [8.208, 12.616, 11.638], [5.218, 3.909, 8.226], [7.044, 3.93, 4.478], [3.264, 11.03, 12.452], [1.153, 6.018, 7.856]], "S": [[7.656, 10.593, 2.828], [11.164, 12.922, 2.384], [11.864, 0.09, 0.542], [12.292, 6.6, 2.216], [12.83, 11.988, 3.187], [3.325, 2.296, 13.019], [5.379, 7.995, 1.328], [10.947, 8.428, 9.623], [0.215, 11.046, 6.564], [9.575, 4.069, 2.198], [3.016, 6.87, 8.836], [3.558, 8.546, 7.788], [3.306, 10.907, 2.449], [2.587, 0.651, 7.783], [11.3, 2.04, 0.217], [4.224, 1.452, 3.231], [6.346, 9.864, 4.235], [7.264, 10.788, 12.504], [3.614, 3.582, 9.743], [13.342, 0.468, 10.307], [12.88, 3.02, 3.15], [11.301, 5.496, 5.361], [0.344, 2.485, 10.18], [6.742, 4.979, 9.516], [6.973, 13.147, 9.861], [7.407, 1.734, 4.15], [10.221, 11.73, 11.227], [1.31, 3.987, 6.905], [1.606, 8.15, 0.757], [6.12, 2.012, 7.483], [0.586, 4.913, 12.719], [7.99, 5.209, 2.857], [11.253, 8.955, 4.562], [9.798, 1.554, 8.515], [8.271, 0.951, 13.069], [10.506, 3.484, 8.362], [2.406, 4.89, 2.143], [4.812, 4.189, 4.819], [7.418, 3.405, 10.657], [10.186, 9.582, 0.934], [4.459, 11.615, 0.886], [13.043, 5.908, 9.551], [11.318, 6.667, 8.686], [12.422, 2.049, 4.912], [2.362, 0.965, 5.749], [9.481, 10.523, 6.897], [3.454, 12.709, 10.971], [10.155, 12.108, 5.75], [6.152, 1.411, 2.555], [9.482, 8.023, 11.043], [1.602, 1.278, 0.148], [1.79, 10.664, 5.287], [3.387, 7.582, 4.177], [8.0, 4.718, 6.312], [9.834, 1.987, 12.196], [4.084, 5.742, 12.362], [0.457, 7.396, 6.249], [10.382, 1.945, 5.049], [1.065, 11.227, 12.773], [4.152, 0.299, 4.951], [4.722, 5.321, 6.525], [9.53, 8.859, 5.694], [3.939, 9.112, 11.583], [8.57, 8.913, 1.986]]}}, "structure_relaxed_by_dft": {"cubic_cell_side_angstrom": 13.4, "positions_angstrom": {"Ge": [[11.611, 4.823, 3.53], [10.183, 3.849, 6.465], [0.622, 6.152, 1.336], [2.251, 9.1, 6.047], [2.43, 4.479, 13.368], [4.344, 9.098, 2.974], [1.578, 0.019, 11.648], [2.013, 3.084, 8.256], [3.273, 7.781, 13.247], [7.546, 1.697, 9.291], [11.688, 11.357, 5.537], [9.427, 9.598, 11.914], [8.501, 12.297, 11.288], [5.36, 3.997, 8.232], [7.278, 3.71, 4.486], [3.165, 11.165, 12.409], [1.494, 6.6, 8.126]], "S": [[7.303, 10.276, 2.073], [10.442, 12.434, 2.619], [11.414, 12.141, 0.855], [12.323, 6.73, 2.606], [12.029, 12.821, 3.892], [3.339, 2.502, 12.988], [4.922, 7.724, 1.346], [10.789, 7.784, 9.213], [0.138, 11.603, 6.796], [9.901, 3.769, 2.471], [3.613, 7.314, 8.47], [3.481, 9.3, 7.915], [2.988, 10.758, 2.326], [2.705, 1.237, 7.184], [11.877, 0.673, 0.3], [4.698, 1.676, 2.805], [6.362, 9.74, 3.796], [7.411, 10.548, 12.142], [3.59, 3.88, 9.582], [0.252, 0.579, 9.93], [13.015, 3.065, 3.416], [11.354, 5.545, 5.604], [0.391, 2.611, 9.789], [6.91, 4.847, 9.624], [7.199, 12.911, 9.6], [7.617, 1.486, 4.439], [10.463, 11.297, 10.86], [1.225, 4.704, 6.965], [1.203, 8.179, 0.572], [6.026, 1.947, 7.684], [0.213, 4.691, 13.089], [8.115, 4.763, 2.659], [11.265, 9.243, 4.894], [9.718, 1.636, 8.714], [8.785, 0.746, 12.577], [10.476, 3.546, 8.681], [2.433, 5.118, 2.124], [5.054, 4.015, 4.824], [7.089, 3.216, 10.889], [10.066, 9.065, 0.658], [4.124, 11.777, 0.95], [0.505, 6.698, 10.147], [11.986, 6.14, 9.675], [12.7, 2.398, 5.349], [2.176, 1.351, 5.13], [9.188, 10.077, 7.143], [3.676, 12.855, 11.041], [9.863, 11.993, 6.697], [6.591, 0.957, 2.73], [9.245, 7.774, 10.568], [1.68, 1.368, 0.042], [1.594, 11.151, 5.404], [3.163, 7.867, 4.421], [8.084, 4.525, 6.367], [10.714, 1.135, 12.038], [3.618, 5.897, 12.127], [0.473, 7.93, 6.667], [10.734, 1.89, 5.515], [0.945, 11.443, 12.461], [3.503, 0.372, 3.996], [4.969, 5.306, 6.42], [9.228, 9.241, 5.297], [3.726, 9.2, 11.582], [8.249, 8.489, 1.347]]}}, "run_times": ["a learned potential's quench at 0.5 K/ps in LAMMPS, 4 melts to a run, 4 runs (400 atoms): 6,098 to 6,689 s each on 4 vCPUs (AMD EPYC).", "a learned potential's quench of 6 small cells in LAMMPS (81 atoms): 247 s on 4 vCPUs (AMD EPYC).", "r²SCAN-D3 relaxation, 6 runs (81 atoms): 79 to 479 s each on 16 vCPUs (AMD EPYC, Intel Xeon).", "r²SCAN-D3 single point, 6 runs (81 atoms): 7 to 17 s each on 16 vCPUs (AMD EPYC, Intel Xeon).", "HSE06 single point, 5 runs (81 atoms): 17 to 48 s each on 16 vCPUs (AMD EPYC, Intel Xeon).", "HSE06 single point (81 atoms): 254 s on 16 vCPUs (Intel Xeon)."]}